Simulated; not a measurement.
{"formula": "La6NiGe2S14", "space_group": "P3", "property": "surface energy and band edges", "of": {"face": "(1 0 -1 0)", "terminations": ["half a plane of S, with S at 0.39 Å and S at 0.94 Å beneath it as cut", "half a plane of S, with S at 0.60 Å and La at 1.12 Å beneath it as cut"]}, "method": {"name": "r²SCAN on a slab", "program": "dft"}, "notes": ["The cut leaves half of one plane on each side, and a face that ends in a whole plane can have very different values.", "The cut breaks 12.4 La–S (2.94 to 3.10 Å) and 0.8 Ge–S (2.23 Å) bonds per nm², for the two new faces together.", "The slab's two sides differ, so its energy and stress are their means, and any pair of numbers is in the order of the terminations.", "The slab is bare and stoichiometric. A learned potential (PET-OMat) chose its cut.", "The remaining notes are on the crystal's structure and ground state.", "r²SCAN can choose the wrong magnetic order, or give one to a crystal that really has none."], "caution": "Some of these results are doubtful; see the notes after them.", "structure": {"cell": {"a": 10.337, "c": 5.851}, "sites": [["La", "3d", 0.1253, 0.3553, 0], ["La", "3d", 0.3545, 0.2277, 0.5008], ["Ni", "1a", 0, 0, 0.2329], ["Ge", "1b", "1/3", "2/3", 0.5802], ["Ge", "1c", "2/3", "1/3", 0.0862], ["S", "1b", "1/3", "2/3", 0.2082], ["S", "1c", "2/3", "1/3", 0.7137], ["S", "3d", 0.0857, 0.2374, 0.4669], ["S", "3d", 0.1074, 0.5869, 0.7278], ["S", "3d", 0.2378, 0.155, 0.0029], ["S", "3d", 0.5226, 0.1071, 0.2328]], "relaxed_in": "r²SCAN", "starting_structure": "a guess, made by putting other elements into another crystal's structure, and relaxing or resizing it with learned potentials", "slab": {"atoms": 138, "thickness_A": 26.9, "surface_cell": {"a": 10.34, "b": 11.7, "gamma": 90.0}}}, "values": {"mean_surface_energy_J_per_m2": null, "ionisation_energy_eV": null, "electron_affinity_eV": null}, "ground_state": {"method": "r²SCAN", "program": "dft", "energy_above_hull_meV_per_atom": 0, "magnetic_order": "ferromagnetic", "kind_of_order_is_decided_in_this_method": false}, "notes_on_the_results": {"notes": ["As cut, the slab has an electric field inside, from a polar cut or from charge that passes between its sides, and it wasn't relaxed. Another termination of this face needn't have one. Such a field tilts a slab's levels, and makes its energy depend on its thickness. So its figures are unreliable, and none is given as a value.", "The remaining notes are on the crystal's structure and ground state.", "The magnetic order is undecided, since the lowest states are too close to rank with confidence.", "The gap depends on the order: in r²SCAN and on the same k-points, another state, with opposed spins and no net moment, has a gap that is 0.11 eV wider.", "Without a U, the gap in r²SCAN of a compound with moments on an open d shell can be several times too narrow."], "on_the_method": {"known_error": "None applies, since it gives no value."}}, "run_times": {"this_property": ["The learned potential PET-OMat, first guess at the structure, which DFT may not use (23 atoms): 9 s on 4 vCPUs (Intel Xeon).", "The learned potential PET-OMat, screening and relaxations of candidate slabs, 5 runs: from 83 s (at most 96 atoms, 1 face) to 4.6 min (at most 96 atoms, 12 faces) on 16 vCPUs, summing to 12 min.", "r²SCAN single point, 21 runs (spin-polarised): from 38 s (46 atoms, 4 k-points, cell with vacuum) to 12 min (46 atoms, 240 k-points) on 16 vCPUs (Intel Xeon), summing to 81 min.", "r²SCAN single point, 4 runs (23 atoms, spin-polarised): from 44 s to 90 s (both of those: 20 k-points) on 4 vCPUs (Intel Xeon), summing to 5.0 min.", "r²SCAN single point, 4 runs (30 k-points, spin-polarised, cell with vacuum): from 14 min (115 atoms) to 33 min (138 atoms) on 32 vCPUs (Intel Xeon), summing to 82 min.", "r²SCAN relaxation in a fixed cell, 5 runs (spin-polarised, cell with vacuum): from 74 s (46 atoms, 6 k-points, 5 steps) to 7.1 min (69 atoms, 16 k-points, 9 steps) on 16 vCPUs (Intel Xeon), summing to 17 min.", "r²SCAN single point with band energies (69 atoms, 8 k-points, bands at 22 k-points, spin-polarised, cell with vacuum): 10 min on 16 vCPUs (Intel Xeon).", "r²SCAN single point with band energies (23 atoms, 16 k-points, bands at 1 k-point, spin-polarised): 26 s on 4 vCPUs (Intel Xeon).", "HSE06 single point (23 atoms, 16 k-points, spin-polarised): 57 s on 16 vCPUs (AMD EPYC).", "HSE06 single point, 2 runs (46 atoms, spin-polarised, cell with vacuum): 4.9 min (6 k-points) and 7.3 min (4 k-points) on 16 vCPUs (Intel Xeon).", "Together these used 80 vCPU-hours.", "These runs were for 8 cuts of its faces together."]}}